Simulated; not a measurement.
{"formula": "CaY2RhO6", "space_group": "P2_1/c", "property": "a calculation that gave no result", "of": {"calculation": "magnetocrystalline anisotropy", "settings": {"functional": "r2SCAN", "self-consistent": false}}, "method": {"name": "magnetocrystalline anisotropy, for the crystal as relaxed in r²SCAN", "program": "dft"}, "notes": ["The remaining notes are on the crystal's structure and ground state.", "r²SCAN can choose the wrong magnetic order, or give one to a crystal that really has none."], "caution": "The crystal's structure or ground state is in some doubt; see the notes after the results.", "structure": {"cell": {"a": 5.428, "b": 5.831, "c": 9.625, "beta": 124.66}, "sites": [["Y", "4e", 0.2217, 0.0675, 0.7454], ["Ca", "2a", 0, 0, 0], ["Rh", "2d", 0.5, 0, 0.5], ["O", "4e", 0.1445, 0.1768, 0.4404], ["O", "4e", 0.243, 0.7086, 0.4158], ["O", "4e", 0.4122, 0.0709, 0.2719]], "relaxed_in": "r²SCAN", "starting_structure": "a guess, made by putting other elements into a known structure and scaling its cell"}, "ground_state": {"method": "r²SCAN", "program": "dft", "energy_above_hull_meV_per_atom": 82, "magnetic_order": "ferromagnetic", "kind_of_order_is_decided_in_this_method": false}, "notes_on_the_results": {"notes": ["The anisotropy is not settled, since second variation couldn't be solved, and self-consistent runs alone aren't made for an order of so low a symmetry. The finest k-mesh has 160 points, with a smearing of 0.1 eV.", "The remaining notes are on the crystal's structure and ground state.", "The crystal's relaxation moved far from the starting structure.", "The magnetic order is undecided, since the lowest states are too close to rank with confidence.", "The gap depends on the order: in r²SCAN and on the same k-points, another state, with opposed spins and no net moment, has a gap of 0.28 eV.", "Without a U, the gap in r²SCAN of a compound with moments on an open d shell can be several times too narrow.", "The ground state leaves out spin–orbit coupling, which is strong on Rh, and can change or remove the moments, and with them the order and any gap."]}, "run_times": {"this_calculation": ["r²SCAN single point with force-theorem magnetic anisotropy, stopped by an error (20 atoms, 160 k-points, spin-polarised): 83 s on 16 vCPUs (AMD EPYC).", "r²SCAN single point (20 atoms, 160 k-points, spin-polarised): 38 s on 16 vCPUs (AMD EPYC).", "pymatgen, Ewald sums of magnetic dipoles: 2 s on 4 vCPUs (AMD EPYC).", "Together these used 32 vCPU-minutes."]}}